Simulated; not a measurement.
{"series": "Local modes of Ti_Si–C_i in 4H-SiC, by charge", "what_changes": "the charge", "about": "These values are gathered from the members' own records, and the series may have further members that aren't given here. A pair of members is compared in the methods that have both. The methods disagree on it if two put it in opposite orders, each by more than any stated margin, and it's otherwise too close to tell if one is within that margin. Signs are counted likewise. A percentage is null where the mean size is within the margin. Agreement between methods doesn't show that they're right.", "quantities": [{"quantity": "the harmonic wavenumber of the highest local vibrational mode of the defect's light atoms and their neighbours, in cm⁻¹", "methods_and_checks": ["Plane-wave PAW DFT in VASP, by finite displacements, in cells of 64 to 224 sites. Each method relaxes the defect itself, on one fixed lattice. A mode counts as local only outside the host's phonon bands, so a defect with none may still vibrate faster than one whose mode lies in a gap between them. Another method's value is for the mode that is highest in r²SCAN, though it may not be that method's own highest. It's r²SCAN's value times their ratio, which may be from a smaller cell or fewer k-points. A small v is a vacancy. For modes of heavier atoms, r²SCAN passed a check against 45 measured lines in semiconductors, with none in an oxide. It found no mode for one. Its harmonic values of the rest were 2.0% off on average and 9% at worst, and its changes between defects in one host were 8% off, with the right sign in 269 of the 270 that were over 3%. HSE06 was about 2% off, and PBEsol and RPBE 3 to 4% too low."], "members": [{"member": "-2", "note": "In r²SCAN it lies 42% above the host's phonon bands. The light atom with the largest share is C (46%), which is nearest to C at 1.46 Å and Si at 1.73 Å.", "r²SCAN": 1356.0, "HSE06": 1365.0, "PBEsol": 1326.0, "RPBE": 1322.0}, {"member": "-1", "note": "In r²SCAN it lies 54% above the host's phonon bands. The light atom with the largest share is C (62%), which is nearest to C at 1.38 Å and Si at 1.71 Å.", "r²SCAN": 1477.0, "HSE06": 1491.0, "PBEsol": 1445.0, "RPBE": 1442.0}, {"member": "0", "note": "In r²SCAN it lies 63% above the host's phonon bands. The light atom with the largest share is C (57%), which is nearest to C at 1.34 Å and Si at 1.73 Å.", "r²SCAN": 1559.0, "HSE06": 1584.0, "PBEsol": 1511.0, "RPBE": 1512.0}, {"member": "+2", "note": "In r²SCAN it lies 78% above the host's phonon bands. The light atom with the largest share is C (47%), which is nearest to C at 1.27 Å and Si at 1.88 Å.", "r²SCAN": 1704.0, "HSE06": 1754.0, "PBEsol": 1637.0, "RPBE": 1643.0}], "agreement": {"margin": 10.0, "all methods": {"on_each_member's_sign": {"agree": 4, "disagree": 0}, "on_each_pair's_order": {"agree": 6, "disagree": 0}}, "HSE06 against r²SCAN": {"on_each_member's_sign": {"agree": 4, "disagree": 0}, "on_each_pair's_order": {"agree": 6, "disagree": 0}, "mean_difference": 24.5, "mean_absolute_difference_as_percent_of_the_mean_size": 1.6, "mean_absolute_difference_in_changes_between_members_as_percent_of_their_mean_size": 11.9}, "PBEsol against r²SCAN": {"on_each_member's_sign": {"agree": 4, "disagree": 0}, "on_each_pair's_order": {"agree": 6, "disagree": 0}, "mean_difference": -44.2, "mean_absolute_difference_as_percent_of_the_mean_size": 2.9, "mean_absolute_difference_in_changes_between_members_as_percent_of_their_mean_size": 11.3}, "RPBE against r²SCAN": {"on_each_member's_sign": {"agree": 4, "disagree": 0}, "on_each_pair's_order": {"agree": 6, "disagree": 0}, "mean_difference": -44.2, "mean_absolute_difference_as_percent_of_the_mean_size": 2.9, "mean_absolute_difference_in_changes_between_members_as_percent_of_their_mean_size": 8.3}}}]}